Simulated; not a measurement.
{"series": "Ordered monolayers: R = 1H,1H,2H,2H-perfluorodecyl; bare Cu(111); 2.60 molecules per nm²", "what_changes": "the head", "about": "These values are gathered from the members' own records, and the series may have further members that aren't given here. A pair of members is compared in the methods that have both. The methods disagree on it if two put it in opposite orders, each by more than any stated margin, and it's otherwise too close to tell if one is within that margin. Signs are counted likewise. A percentage is null where the mean size is within the margin. Agreement between methods doesn't show that they're right.", "quantities": [{"quantity": "the energy of the equation, per molecule, in eV", "methods_and_checks": ["Plane-wave PAW DFT in VASP 6.6.1, at 0 K with no vibrations. rev-vdW-DF2 relaxed the structures, and r²SCAN+rVV10, optB88-vdW and BEEF-vdW are single points on those. These calculations missed our marks against measured monolayers, as their changes of work function are off by 69 to 87%, mostly too negative, and their energies are unchecked. A second, harder search of 55 random layers found a packing over 0.1 eV lower for 3 of them, by up to 0.3 eV (16%). It moved their changes of work function, which depend strongly on the packing, by about 0.14 eV (12%) on average, and by up to 1.6 eV."], "members": [{"member": "R–COOH → RCOO* + ½ H₂", "rev-vdW-DF2": -1.07, "r²SCAN+rVV10": -1.38, "optB88-vdW": -1.55, "BEEF-vdW": -1.05}, {"member": "R–C≡CH → RCC* + ½ H₂", "rev-vdW-DF2": -1.26, "r²SCAN+rVV10": -1.65, "optB88-vdW": -1.63, "BEEF-vdW": -1.05}, {"member": "R–NH₂ → RNH₂*", "rev-vdW-DF2": -1.34, "r²SCAN+rVV10": -1.6, "optB88-vdW": -1.78, "BEEF-vdW": -1.22}, {"member": "R–OH → RO* + ½ H₂", "rev-vdW-DF2": -0.78, "r²SCAN+rVV10": -1.1, "optB88-vdW": -1.24, "BEEF-vdW": -0.68}, {"member": "R–PO(OH)₂ → RPO₃* + H₂", "rev-vdW-DF2": -1.1, "r²SCAN+rVV10": -1.53, "optB88-vdW": -1.63, "BEEF-vdW": -0.95}, {"member": "R–PO(OH)₂ → RPO₃H* + ½ H₂", "rev-vdW-DF2": -1.52, "r²SCAN+rVV10": -1.92, "optB88-vdW": -2.0, "BEEF-vdW": -1.41}, {"member": "R–SH → RS* + ½ H₂", "rev-vdW-DF2": -1.58, "r²SCAN+rVV10": -1.93, "optB88-vdW": -1.93, "BEEF-vdW": -1.34}, {"member": "R–SO₃H → RSO₃* + ½ H₂", "rev-vdW-DF2": -1.53, "r²SCAN+rVV10": -1.95, "optB88-vdW": -2.04, "BEEF-vdW": -1.47}], "agreement": {"margin": 0.1, "all methods": {"on_each_member's_sign": {"agree": 8, "disagree": 0}, "on_each_pair's_order": {"agree": 20, "disagree": 0, "too_close_to_tell": 8}}, "r²SCAN+rVV10 against rev-vdW-DF2": {"on_each_member's_sign": {"agree": 8, "disagree": 0}, "on_each_pair's_order": {"agree": 22, "disagree": 0, "too_close_to_tell": 6}, "mean_difference": -0.36, "mean_absolute_difference_as_percent_of_the_mean_size": 28.3, "mean_absolute_difference_in_changes_between_members_as_percent_of_their_mean_size": 21.9}, "optB88-vdW against rev-vdW-DF2": {"on_each_member's_sign": {"agree": 8, "disagree": 0}, "on_each_pair's_order": {"agree": 21, "disagree": 0, "too_close_to_tell": 7}, "mean_difference": -0.452, "mean_absolute_difference_as_percent_of_the_mean_size": 35.6, "mean_absolute_difference_in_changes_between_members_as_percent_of_their_mean_size": 22.7}, "BEEF-vdW against rev-vdW-DF2": {"on_each_member's_sign": {"agree": 8, "disagree": 0}, "on_each_pair's_order": {"agree": 21, "disagree": 0, "too_close_to_tell": 7}, "mean_difference": 0.126, "mean_absolute_difference_as_percent_of_the_mean_size": 9.9, "mean_absolute_difference_in_changes_between_members_as_percent_of_their_mean_size": 26.5}}}, {"quantity": "the change of work function, in eV", "methods_and_checks": ["Plane-wave PAW DFT in VASP 6.6.1, at 0 K with no vibrations. rev-vdW-DF2 relaxed the structures, and r²SCAN+rVV10, optB88-vdW and BEEF-vdW are single points on those. These calculations missed our marks against measured monolayers, as their changes of work function are off by 69 to 87%, mostly too negative, and their energies are unchecked. A second, harder search of 55 random layers found a packing over 0.1 eV lower for 3 of them, by up to 0.3 eV (16%). It moved their changes of work function, which depend strongly on the packing, by about 0.14 eV (12%) on average, and by up to 1.6 eV."], "members": [{"member": "R–COOH → RCOO* + ½ H₂", "rev-vdW-DF2": -0.14, "r²SCAN+rVV10": -0.19, "optB88-vdW": -0.1, "BEEF-vdW": 0.01}, {"member": "R–C≡CH → RCC* + ½ H₂", "rev-vdW-DF2": -0.16, "r²SCAN+rVV10": -0.21, "optB88-vdW": -0.15, "BEEF-vdW": -0.04}, {"member": "R–NH₂ → RNH₂*", "rev-vdW-DF2": -1.02, "r²SCAN+rVV10": -1.06, "optB88-vdW": -1.02, "BEEF-vdW": -0.93}, {"member": "R–OH → RO* + ½ H₂", "rev-vdW-DF2": 0.12, "r²SCAN+rVV10": 0.11, "optB88-vdW": 0.19, "BEEF-vdW": 0.24}, {"member": "R–PO(OH)₂ → RPO₃* + H₂", "rev-vdW-DF2": 0.86, "r²SCAN+rVV10": 0.85, "optB88-vdW": 0.9, "BEEF-vdW": 1.05}, {"member": "R–PO(OH)₂ → RPO₃H* + ½ H₂", "rev-vdW-DF2": -0.18, "r²SCAN+rVV10": -0.23, "optB88-vdW": -0.14, "BEEF-vdW": -0.02}, {"member": "R–SH → RS* + ½ H₂", "rev-vdW-DF2": -0.19, "r²SCAN+rVV10": -0.22, "optB88-vdW": -0.15, "BEEF-vdW": -0.03}, {"member": "R–SO₃H → RSO₃* + ½ H₂", "rev-vdW-DF2": -0.28, "r²SCAN+rVV10": -0.35, "optB88-vdW": -0.24, "BEEF-vdW": -0.12}], "agreement": {"margin": 0.3, "all methods": {"on_each_member's_sign": {"agree": 2, "disagree": 0, "too_close_to_tell": 6}, "on_each_pair's_order": {"agree": 14, "disagree": 0, "too_close_to_tell": 14}}, "r²SCAN+rVV10 against rev-vdW-DF2": {"on_each_member's_sign": {"agree": 2, "disagree": 0, "too_close_to_tell": 6}, "on_each_pair's_order": {"agree": 15, "disagree": 0, "too_close_to_tell": 13}, "mean_difference": -0.0387, "mean_absolute_difference_as_percent_of_the_mean_size": 10.5, "mean_absolute_difference_in_changes_between_members_as_percent_of_their_mean_size": 4.5}, "optB88-vdW against rev-vdW-DF2": {"on_each_member's_sign": {"agree": 2, "disagree": 0, "too_close_to_tell": 6}, "on_each_pair's_order": {"agree": 15, "disagree": 0, "too_close_to_tell": 13}, "mean_difference": 0.035, "mean_absolute_difference_as_percent_of_the_mean_size": 9.5, "mean_absolute_difference_in_changes_between_members_as_percent_of_their_mean_size": 4.2}, "BEEF-vdW against rev-vdW-DF2": {"on_each_member's_sign": {"agree": 2, "disagree": 0, "too_close_to_tell": 6}, "on_each_pair's_order": {"agree": 14, "disagree": 0, "too_close_to_tell": 14}, "mean_difference": 0.144, "mean_absolute_difference_as_percent_of_the_mean_size": 39.0, "mean_absolute_difference_in_changes_between_members_as_percent_of_their_mean_size": 6.7}}}]}